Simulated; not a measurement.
{"material": "amorphous Sb₁₇Ge₈Si₈Se₆₇", "family": "chalcogenide glasses", "design": {"Ge": 8, "As": 0, "Sb": 17, "Si": 8, "Ga": 0, "chalcogens": {"Se": 100}}, "nominal_atomic_percent": {"Sb": 17, "Ge": 8, "Si": 8, "Se": 67.0}, "method": "One small cell of this glass. Two learned potentials were used, both NEPs fitted to r²SCAN-D3. The second is the first, fitted further with 1,739 structures of Sb with S, Se or Te. The second quenched this cell from the melt, at the density of its own larger glasses. The first's quench, which is also among the runs, only gave the glass's own record its density. r²SCAN-D3 in the DFT code relaxed the atoms without spin, with the volume held, and HSE06 was run on the result. A gap lies between a cell's highest filled and lowest empty levels at Γ. The gap without tail states leaves about four orbitals per hundred atoms out of each band. The formation energy is from the elements' crystals, with no correction. The quench is many orders of magnitude faster than any real melt's, and the glass has no hydrogen or pores, so a deposited film may be denser or lighter. This composition may crystallise or unmix when it is really melted. The potentials' structures are approximate, which can leave the gaps a little too narrow, and the second's haven't been compared with measurements.", "check_against_measurements": "None of these values has been checked against measurements.", "atoms_in_the_cell": {"Ge": 6, "Sb": 14, "Se": 55, "Si": 7}, "shows_crystalline_order": false, "formation_energy_ev_per_atom": -0.222, "r2scan_gap_ev": null, "r2scan_gap_without_tail_states_ev": 1.761, "hse06_gap_ev": null, "hse06_gap_without_tail_states_ev": 2.254, "relaxation": {"converged": true, "largest_force_left_ev_per_angstrom": 0.02}, "structure_from_the_learned_potential": {"cubic_cell_side_angstrom": 13.751, "positions_angstrom": {"Ge": [[9.912, 5.896, 2.201], [6.611, 4.749, 1.622], [13.691, 9.619, 0.926], [4.865, 3.728, 7.751], [4.504, 5.69, 12.558], [11.666, 7.003, 12.871]], "Sb": [[0.918, 4.379, 6.16], [2.342, 10.766, 6.54], [5.48, 10.001, 3.926], [3.727, 10.139, 11.756], [12.002, 1.182, 7.414], [8.32, 12.073, 4.992], [9.016, 9.631, 8.523], [3.485, 1.897, 10.741], [4.625, 0.114, 1.421], [5.828, 0.68, 6.786], [11.529, 7.383, 7.478], [11.261, 2.25, 12.203], [7.926, 6.823, 4.672], [6.28, 6.733, 9.808]], "Se": [[7.844, 11.182, 13.422], [3.309, 11.422, 3.467], [13.172, 13.638, 4.028], [9.393, 7.052, 12.171], [0.943, 1.405, 10.888], [11.524, 12.205, 7.248], [9.669, 0.765, 13.613], [0.86, 6.657, 8.129], [12.82, 9.057, 12.559], [2.005, 10.188, 9.15], [2.913, 3.836, 9.093], [6.224, 11.009, 6.214], [7.056, 11.675, 2.722], [13.745, 9.792, 6.014], [2.512, 4.455, 13.083], [0.436, 6.417, 4.571], [7.659, 0.1, 10.702], [12.098, 9.897, 2.683], [1.172, 2.905, 3.871], [3.59, 13.554, 9.131], [10.917, 11.723, 1.874], [5.512, 5.981, 7.427], [7.859, 0.867, 5.186], [3.326, 8.403, 6.018], [3.893, 7.452, 10.963], [6.202, 4.946, 3.931], [4.796, 9.885, 0.455], [0.769, 0.608, 7.06], [5.592, 6.657, 0.673], [8.517, 7.799, 2.308], [9.68, 10.992, 11.936], [12.235, 3.949, 6.72], [4.609, 13.102, 12.644], [12.449, 5.554, 11.103], [4.332, 2.54, 5.776], [9.552, 5.91, 8.48], [11.336, 9.008, 9.488], [0.347, 11.718, 9.818], [2.277, 1.112, 0.997], [5.904, 10.572, 10.413], [1.691, 8.309, 1.871], [10.056, 5.324, 4.497], [8.823, 4.157, 1.008], [6.65, 2.432, 8.556], [9.855, 8.981, 6.143], [9.408, 12.219, 8.206], [6.111, 4.557, 11.236], [1.316, 11.504, 0.368], [11.312, 1.053, 4.847], [11.551, 0.127, 10.693], [12.122, 6.212, 1.322], [9.371, 3.416, 10.839], [2.935, 4.223, 2.995], [5.588, 2.668, 0.693], [12.461, 13.476, 1.818]], "Si": [[6.581, 12.207, 11.848], [9.615, 13.248, 11.714], [3.342, 3.114, 1.016], [2.832, 10.255, 1.53], [1.125, 7.808, 6.222], [1.317, 13.701, 9.18], [10.222, 5.544, 10.652]]}}, "structure_relaxed_by_dft": {"cubic_cell_side_angstrom": 13.751, "positions_angstrom": {"Ge": [[9.958, 5.807, 2.128], [6.623, 4.678, 1.728], [13.726, 9.307, 0.656], [4.709, 3.688, 7.781], [4.518, 5.833, 12.54], [11.723, 6.746, 12.648]], "Sb": [[0.879, 4.542, 6.064], [2.147, 11.263, 6.466], [5.614, 10.149, 3.569], [3.731, 9.972, 11.657], [11.854, 1.335, 7.584], [8.472, 12.147, 5.099], [9.115, 9.354, 7.997], [3.525, 2.129, 10.888], [4.794, 13.734, 1.799], [5.766, 0.623, 6.893], [11.951, 7.218, 7.196], [11.206, 2.29, 12.504], [8.175, 6.724, 4.732], [6.51, 6.646, 9.507]], "Se": [[8.224, 11.073, 13.542], [3.32, 11.625, 3.03], [12.219, 13.056, 4.568], [9.406, 7.007, 12.185], [1.016, 1.519, 11.324], [11.51, 12.366, 7.548], [9.761, 0.551, 0.087], [0.723, 7.255, 8.123], [13.279, 8.471, 12.238], [2.054, 10.477, 8.971], [2.819, 3.942, 9.164], [6.304, 10.888, 5.961], [7.11, 11.839, 2.467], [13.701, 10.154, 5.692], [2.593, 4.433, 13.014], [0.195, 6.736, 4.657], [7.73, 13.69, 10.884], [11.827, 9.691, 1.983], [0.598, 3.078, 3.866], [3.563, 13.654, 9.411], [11.456, 11.907, 1.242], [5.408, 5.915, 7.263], [7.79, 0.89, 5.28], [3.311, 8.93, 6.064], [3.574, 7.404, 10.995], [6.327, 4.878, 4.01], [4.744, 9.616, 0.291], [0.66, 0.72, 7.509], [5.595, 6.612, 0.757], [8.608, 7.746, 2.355], [9.903, 10.911, 11.819], [12.396, 4.196, 7.274], [4.806, 13.118, 13.0], [12.185, 5.288, 10.803], [4.191, 2.42, 5.846], [8.893, 5.693, 8.658], [11.413, 8.965, 9.082], [0.411, 11.74, 10.081], [2.407, 1.083, 1.193], [5.998, 10.555, 10.533], [1.729, 8.271, 1.921], [10.307, 5.241, 4.392], [8.8, 4.109, 0.969], [6.421, 2.372, 8.73], [10.042, 8.98, 5.67], [9.183, 12.091, 7.83], [6.151, 4.7, 11.201], [1.229, 11.259, 0.027], [11.796, 1.618, 4.99], [11.59, 0.332, 10.809], [12.128, 5.968, 1.117], [9.187, 3.193, 11.145], [2.424, 4.447, 2.906], [5.472, 2.786, 0.788], [13.078, 13.156, 2.375]], "Si": [[6.68, 12.067, 12.107], [9.765, 13.183, 11.842], [3.217, 3.207, 1.165], [2.778, 10.17, 1.28], [1.115, 8.224, 6.113], [1.316, 0.056, 9.613], [9.889, 5.303, 10.686]]}}, "notes_on_the_results": {"why_null": "Values of r2scan_gap_ev and hse06_gap_ev that aren't known to be sound are left out."}, "run_times": ["the first learned potential's quench at 0.5 K/ps in LAMMPS, 4 melts to a run, 4 runs (400 atoms): 5,563 to 7,026 s each on 4 vCPUs (AMD EPYC, Intel Xeon).", "the second learned potential's quench at 0.5 K/ps in LAMMPS, 16 melts to a run: 5,112 s on 16 vCPUs (Intel Xeon).", "the second learned potential's quench of small cells in LAMMPS, 6 cells to a run: 115 s on 8 vCPUs (AMD EPYC).", "r²SCAN-D3 relaxation of the atoms in the DFT code, 6 cells to a run: 413 s on 16 vCPUs (Intel Xeon).", "HSE06 single point, 6 cells to a run: 229 s on 16 vCPUs (Intel Xeon).", "r²SCAN-D3 single point, 6 cells to a run: 150 s on 16 vCPUs (Intel Xeon)."]}